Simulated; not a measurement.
{"formula": "CrFe4Co10Ge5", "space_group": "R-3m", "property": "orbital make-up of the electronic states", "method": {"name": "r²SCAN, with Löwdin's projections of the states", "program": "our DFT code", "known_error": "In our tests on 61 crystals, our DFT code and VASP agreed within 0.05 eV on a centre and 1 point on a share nine times in ten, but another choice of orbitals often changes a share by 10 to 60% of itself, and typically moves a centre by 0.1 eV, or by 0.3 for an early metal's d and 0.7 for a metal's p."}, "notes": ["Our DFT code projects the states on free atoms' orbitals, made orthogonal by Löwdin's method, and our own script averages over energy, so counts and shares are approximate.", "A shell's centre is the mean energy of the middle 80% of its filled states, over all its element's atoms, and its marks are the means around their 10% and 90% points. Its count includes its share of the bonds, so a formally empty shell has one too.", "Energies are from the Fermi level, and states are counted down to −12 eV, or −17 for Cr 3d, Ge 4s and Ge 4p. A shell may have gaps between its marks, so its centre is a mean and needn't be a level. Weight in a distant band can pull a mark far out, and the centre too.", "Densities of states are of both spins, and are converged to about 5%, except beside narrow peaks and in dips. Those at the Fermi level are averaged over about 0.1 eV, so beside a steep edge they take in its tail.", "The rest of the states lies in shells that aren't named, such as most elements' outer s, or in no orbital, as between the atoms. Most metals' empty p shells aren't projected on, so their neighbours' counts and shares take in part of that weight.", "The remaining notes are on the crystal's structure and ground state.", "r²SCAN can give a metal moments that are too large, or that the real one lacks, and can choose the wrong order."], "structure": {"cell": {"a": 4.029, "c": 49.355}, "sites": [["Cr", "3a", 0, 0, 0], ["Fe", "6c", 0, 0, 0.2001], ["Fe", "6c", 0, 0, 0.4], ["Co", "6c", 0, 0, 0.0508], ["Co", "6c", 0, 0, 0.15], ["Co", "6c", 0, 0, 0.2499], ["Co", "6c", 0, 0, 0.3509], ["Co", "6c", 0, 0, 0.4501], ["Ge", "3b", 0, 0, 0.5], ["Ge", "6c", 0, 0, 0.1001], ["Ge", "6c", 0, 0, 0.301]], "relaxed_in": "r²SCAN", "starting_structure": "a guess, made by putting other elements into another crystal's structure, and relaxing or resizing it with learned potentials"}, "values": {"filled_shells": {"Cr 3d": {"electrons_per_atom": 5.2, "centre_eV": -2.07, "lower_mark_eV": -5.2, "upper_mark_eV": -0.6}, "Fe 3d": {"electrons_per_atom": 6.6, "centre_eV": -3.77, "lower_mark_eV": -5.7, "upper_mark_eV": -2.0}, "Co 3d": {"electrons_per_atom": 7.9, "centre_eV": -2.59, "lower_mark_eV": -4.8, "upper_mark_eV": -1.1}, "Ge 4s": {"electrons_per_atom": 1.4, "centre_eV": -10.41, "lower_mark_eV": -11.8, "upper_mark_eV": -5.2}, "Ge 4p": {"electrons_per_atom": 3.3, "centre_eV": -4.98, "lower_mark_eV": -7.2, "upper_mark_eV": -1.8}}, "states_at_the_fermi_level_per_eV_per_atom": 0.2, "mean_states_per_eV_per_atom_in_ranges_from_the_fermi_level": {"−1.5 to 0 eV": 0.74, "−0.3 to 0 eV": 0.18, "0 to 0.3 eV": 0.2, "0 to 1.5 eV": 0.89}, "shares_at_the_fermi_level_percent": {"Co 3d": 34, "Cr 3d": 24, "Ge 4p": 22, "Fe 3d": 5, "Ge 4s": 3, "the rest": 11}, "states_at_the_fermi_level_per_eV_per_atom_of_its_element": {"Cr 3d": 0.96, "Fe 3d": 0.055, "Co 3d": 0.14, "Ge 4s": 0.028, "Ge 4p": 0.18}}, "ground_state": {"method": "r²SCAN", "program": "our DFT code", "energy_above_hull_meV_per_atom": 0, "magnetic_order": "ferromagnetic"}, "notes_on_the_results": {"notes": ["Within 1.5 eV of the Fermi level the density of states, per eV and atom and averaged over about 0.1 eV, is highest (1.59) at −1.45 eV. Within 1.5 eV of the Fermi level it is lowest (0.17) at −0.15 eV."]}, "run_times": {"this_property": ["Our DFT code, r²SCAN single point with density of states (20 atoms, 10×10×10 k-mesh, 19×19×19 k-mesh for the density of states, spin-polarised): 7.1 min on 16 vCPUs (AMD EPYC)."]}}